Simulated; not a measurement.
{"formula": "TlGdBeF6", "space_group": "P2_1/m", "property": "magnetic ordering temperature, exchange couplings and magnons", "method": {"name": "r²SCAN fit to collinear orders' energies, with a classical Monte Carlo", "program": "The DFT code and UppASD 6.0.2", "known_error": "Our tests had too few crystals with such spins to give its error."}, "notes": ["These values belong to the calculated collinear order, which may well not be the real one, and another order would have others.", "The couplings are from the energies of collinear orders, with the relaxed crystal held. 17 runs were made, in cells of up to 36 atoms. The k-meshes have 18 to 36 points.", "The model leaves out anisotropy, which can hold a collinear order against a small gain.", "The Curie–Weiss temperature is much rougher than an ordering temperature, and can have the wrong sign where couplings compete.", "A coupling's neighbours are the number of such pairs that an atom of its first site has, on average.", "With the same couplings, quantum spins S would have mean-field and Curie–Weiss temperatures (S + 1)/S times as large as these classical ones.", "The model leaves out the spins' dipolar energy, which matters where they order at a few kelvin.", "The values leave out spin–orbit coupling.", "The remaining notes are on the crystal's structure and ground state.", "Without spin–orbit coupling, the gap in r²SCAN of a halide of Tl or Pb is typically about 10% too narrow.", "With spin–orbit coupling a gap in r²SCAN is usually too narrow, so it needn't be nearer the real one than the gap without.", "r²SCAN can choose the wrong magnetic order, or give one to a crystal that really has none."], "caution": "Some of these results are doubtful; see the notes after them.", "values": {"curie_temperature_K": null, "mean_field_temperature_K": null, "curie_weiss_temperature_K": 0.23, "model_keeps_the_order": false, "magnon_bandwidth_meV": null, "mean_spins_with_what_they_induce_μB": {"Gd": 7.0}, "chief_couplings": [{"pair": "Gd–Gd", "distance_Å": 3.87, "neighbours": 2, "J_meV": 0.03}, {"pair": "Gd–Gd", "distance_Å": 5.94, "neighbours": 2, "J_meV": 0.0}, {"pair": "Gd–Gd", "distance_Å": 6.06, "neighbours": 2, "J_meV": 0.0}, {"pair": "Gd–Gd", "distance_Å": 6.1, "neighbours": 2, "J_meV": 0.0}, {"pair": "Gd–Gd", "distance_Å": 6.48, "neighbours": 2, "J_meV": 0.0}]}, "structure": {"cell": {"a": 6.475, "b": 5.938, "c": 7.253, "beta": 113.57}, "sites": [["Tl", "2e", 0.0778, 0.25, 0.2063], ["Gd", "2e", 0.389, 0.25, 0.8159], ["Be", "2e", 0.7682, 0.25, 0.5347], ["F", "2e", 0.5706, 0.25, 0.6004], ["F", "2e", 0.9932, 0.25, 0.7262], ["F", "4f", 0.2399, 0.5399, 0.5951], ["F", "4f", 0.3175, 0.5024, 0.0281]], "relaxed_in": "r²SCAN", "starting_structure": "a guess, made by putting other elements into another crystal's structure, and relaxing or resizing it with learned potentials"}, "ground_state": {"method": "r²SCAN", "program": "dft", "energy_above_hull_meV_per_atom": 0, "magnetic_order": "ferromagnetic", "kind_of_order_is_decided_in_this_method": false}, "notes_on_the_results": {"notes": ["They are fitted to E = −Σ J e·e over pairs of unit vectors, so a positive J favours parallel spins. There are 7 couplings, out to 7.3 Å, which take in those of longer bonds. Of the couplings, 2 are too small to tell from none, and taken as none. The fit misses the energies by 0.00 meV per spin, where those energies span 0.06 meV per spin.", "All of one atom's couplings add up to: Gd +0.06 meV.", "Cooled in UppASD, the model ends in another collinear order, under 0.01 meV per spin below this order. That gain is 5.1% of the cooled state's energy. In that state the Gd–Gd pairs at 6.10 Å that are parallel in this order have a mean cosine of −1.00, and the Gd–Gd pairs at 6.48 Å that are parallel in this order have a mean cosine of −1.00.", "In a classical Monte Carlo (UppASD) the cooled state orders at 0.06 K, against 0.24 K in mean field. Since that state isn't the collinear order that was calculated, neither of its temperatures is given as a value.", "The remaining notes are on the crystal's structure and ground state.", "The magnetic order is undecided, since the lowest states are too close to rank with confidence."]}, "run_times": {"this_property": ["r²SCAN single point, 2 runs (18 atoms, 36 k-points, spin-polarised): 35 to 52 s each on 4 vCPUs (Intel Xeon).", "r²SCAN single point, 15 runs (36 atoms, spin-polarised): from 9 s (18 k-points) to 23 s (24 k-points) on 16 vCPUs, summing to 4.0 min.", "UppASD, classical Heisenberg Monte Carlo temperature scan with the model's ground state (2 spins and 10 couplings per cell, supercells of some thousands of spins): 25 s on 16 vCPUs (AMD EPYC).", "Together these used 76 vCPU-minutes."]}}